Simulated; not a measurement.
{"formula": "TiCu6Al6", "space_group": "Immm", "property": "magnetic ground state among collinear orders", "method": {"name": "r²SCAN", "program": "dft", "known_error": "On metals with no moment on V to Ni or in an f shell in our tests, it told rightly whether a magnet has a net moment or is an antiferromagnet in 4 of 7, gave moments to 7 of 18 that have no magnetic order, and made weak magnets' moments several times too large. Its competing phases and elements may have used any of our builds. Put on one zero, their energies agreed within 0.13 meV per atom in nine of ten, but about one magnetic run in fifty ended in another state."}, "notes": ["The moments are spins alone, and a site's is that within a sphere whose radius is about 0.4 of its atom's shortest bond.", "r²SCAN can give a metal moments that are too large, or that the real one lacks, and can choose the wrong order."], "caution": "Some of these results are doubtful; see the notes after them.", "structure": {"cell": {"a": 4.961, "b": 8.382, "c": 8.46}, "sites": [["Ti", "2a", 0, 0, 0], ["Cu", "4h", 0, 0.2615, 0.5], ["Cu", "8k", 0.25, 0.25, 0.25], ["Al", "4g", 0, 0.3405, 0], ["Al", "4i", 0, 0, 0.3406], ["Al", "4j", 0.5, 0, 0.1784]], "relaxed_in": "r²SCAN", "starting_structure": "a guess, made by putting other elements into another crystal's structure, and relaxing or resizing it with learned potentials"}, "values": {"magnetic_order": "antiferromagnetic", "kind_of_order_is_decided_in_this_method": true, "net_moment_μB_per_formula_unit": 0.0, "site_moments_μB": {"Ti": [0.73, -0.73]}, "list_of_orders": [{"order": "the ground state's order (spins opposed in all of the Ti–Ti pairs at 6.45 Å)", "energy_meV_per_magnetic_atom": -11.4}, {"order": "spins opposed in half of the Ti–Ti pairs at 6.45 Å (0.6 μB on Ti)", "energy_meV_per_magnetic_atom": -1.3}, {"order": "parallel spins (0.5 μB on Ti)", "energy_meV_per_magnetic_atom": 0}, {"order": "no moments", "energy_meV_per_magnetic_atom": 37}]}, "ground_state": {"method": "r²SCAN", "program": "dft", "energy_above_hull_meV_per_atom": 0}, "notes_on_the_results": {"notes": ["By their coarse meshes of k-points, the list's energies can be several meV off.", "Spins are parallel out to 4.96 Å, and opposed in all of the Ti–Ti pairs at 6.45 Å and in none at 8.38 Å. The spins form alternating (001) layers, 4.2 Å apart.", "This is the lowest state found from five collinear starts. The list's distances and energies, per Ti, are from rougher runs with fewer k-points, on the structure relaxed from parallel spins. With the two compared states relaxed and with the full k-points, this state lies 11.3 meV per Ti below parallel spins."]}}